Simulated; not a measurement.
{"series": "Adsorption of NHx on α-cristobalite SiO₂(101) with 4.9 Si–H per nm²", "what_changes": "the number of H", "about": "These values are gathered from the members' own records, and the series may have further members that aren't given here. A pair of members is compared in the methods that have both. The methods disagree on it if two put it in opposite orders, each by more than any stated margin, and it's otherwise too close to tell if one is within that margin. Signs are counted likewise. A percentage is null where the mean size is within the margin. Agreement between methods doesn't show that they're right.", "quantities": [{"quantity": "adsorption energy, in eV", "methods_and_checks": ["Plane-wave PAW DFT, with one adsorbate in a periodic slab's cell. A learned potential proposed the poses, r²SCAN+rVV10 relaxed the best, and the other functionals took its lowest structure, which they relaxed again on metals and left as it was elsewhere, so another form may be lower in them. Each value is for the lowest structure found in which the adsorbate stays whole, counted from the clean slab and the free adsorbate, and is negative for binding. A member that reacted in every start, or in effect in its lowest structure, is missing. Reactions weren't searched for and no barrier was calculated, so a member with no remark on a lower product may be only metastable too. Members can also differ in their cell, as each one's coverage shows, and unlike surfaces in their slab's thickness and in how fully they're ended."], "members": [{"member": "N", "note": "0.6 per nm²; N bonded to the surface's Si at 1.77 Å, with 1 Si–O bond of the slab opened; the search also met a lower product of a reaction, at -3.71 eV in r²SCAN+rVV10; its class is unchecked against measurements", "r²SCAN+rVV10": -0.33, "rev-vdW-DF2": -0.73, "RPBE-D3": -0.6, "HSE06-D3": -0.37, "ωB97M-V": -0.27}, {"member": "NH2", "note": "0.6 per nm²; no bond to the surface; the search also met a lower product of a reaction, at -0.88 eV in r²SCAN+rVV10; its class is unchecked against measurements", "r²SCAN+rVV10": -0.14, "rev-vdW-DF2": -0.12, "RPBE-D3": -0.15, "HSE06-D3": -0.14, "ωB97M-V": -0.13}, {"member": "NH3", "note": "0.6 per nm²; no bond to the surface; its class is unchecked against measurements", "r²SCAN+rVV10": -0.25, "rev-vdW-DF2": -0.19, "RPBE-D3": -0.21, "HSE06-D3": -0.22, "ωB97M-V": -0.25}], "agreement": {"margin": 0.05, "all methods": {"on_each_member's_sign": {"agree": 3, "disagree": 0}, "on_each_pair's_order": {"agree": 2, "disagree": 0, "too_close_to_tell": 1}}, "rev-vdW-DF2 against r²SCAN+rVV10": {"on_each_member's_sign": {"agree": 3, "disagree": 0}, "on_each_pair's_order": {"agree": 3, "disagree": 0}, "mean_difference": -0.107, "mean_absolute_difference_as_percent_of_the_mean_size": 66.7, "mean_absolute_difference_in_changes_between_members_as_percent_of_their_mean_size": 242.1}, "RPBE-D3 against r²SCAN+rVV10": {"on_each_member's_sign": {"agree": 3, "disagree": 0}, "on_each_pair's_order": {"agree": 3, "disagree": 0}, "mean_difference": -0.08, "mean_absolute_difference_as_percent_of_the_mean_size": 44.4, "mean_absolute_difference_in_changes_between_members_as_percent_of_their_mean_size": 163.2}, "HSE06-D3 against r²SCAN+rVV10": {"on_each_member's_sign": {"agree": 3, "disagree": 0}, "on_each_pair's_order": {"agree": 3, "disagree": 0}, "mean_difference": -0.00333, "mean_absolute_difference_as_percent_of_the_mean_size": 9.7, "mean_absolute_difference_in_changes_between_members_as_percent_of_their_mean_size": 36.8}, "ωB97M-V against r²SCAN+rVV10": {"on_each_member's_sign": {"agree": 3, "disagree": 0}, "on_each_pair's_order": {"agree": 2, "disagree": 0, "too_close_to_tell": 1}, "mean_difference": 0.0233, "mean_absolute_difference_as_percent_of_the_mean_size": 9.7, "mean_absolute_difference_in_changes_between_members_as_percent_of_their_mean_size": 31.6}}}]}